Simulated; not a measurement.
{"series": "Paramagnetic pairs with an interstitial Li in monoclinic HfO₂, at the charge -1", "what_changes": "its partner (a small v is a vacancy)", "about": "These values are gathered from the members' own records, and the series may have further members that aren't given here. A pair of members is compared in the methods that have both. The methods disagree on it if two put it in opposite orders, each by more than any stated margin, and it's otherwise too close to tell if one is within that margin. Signs are counted likewise. A percentage is null where the mean size is within the margin. Agreement between methods doesn't show that they're right.", "quantities": [{"quantity": "the principal hyperfine coupling of ¹⁷⁷Hf, for the shell and along the axis where it's largest in HSE06, in MHz", "methods_and_checks": ["These are calculated by DFT in VASP, in HSE06, a dielectric-dependent PBE0, r²SCAN and PBEsol, all at HSE06's static structure, with no spin–orbit coupling. Even in the hybrids, a small isotropic part can be off by tens of per cent or more for that reason, as each record's tests on radicals show. Each cell has one k-point. For the same spin density a coupling goes as 1/S. Against measured couplings, HSE06's median error in size was 7% for nuclei other than transition-metal guests' own, which passed our check, and 39% for those, which missed it: d³ and d⁵ ions were too small, and the d⁷ and d⁸ ions of Co, Ni and Cu too large."], "members": [{"member": "In_Hf, S = 1/2", "note": "never the lowest charge", "HSE06": -41.7, "DD-PBE0": -39.0, "r²SCAN": -40.4}, {"member": "N_O, S = 1/2", "note": "on site 1 of O's 2 kinds (4 Hf at a mean 2.20 Å in the crystal); never the lowest charge", "HSE06": -32.7, "DD-PBE0": -31.0, "r²SCAN": -34.8}, {"member": "Ti_Hf, S = 1", "note": "the PAW file's error in its metal's a is large", "HSE06": 3.99, "DD-PBE0": 4.1, "r²SCAN": 4.0, "PBEsol": 5.17}, {"member": "Y_Hf, S = 1/2", "note": "never the lowest charge", "HSE06": -22.8, "DD-PBE0": -22.0, "r²SCAN": -27.6}]}, {"quantity": "the principal hyperfine coupling of ¹⁷O, for the shell and along the axis where it's largest in HSE06, in MHz", "methods_and_checks": ["These are calculated by DFT in VASP, in HSE06, a dielectric-dependent PBE0, r²SCAN and PBEsol, all at HSE06's static structure, with no spin–orbit coupling. Even in the hybrids, a small isotropic part can be off by tens of per cent or more for that reason, as each record's tests on radicals show. Each cell has one k-point. For the same spin density a coupling goes as 1/S. Against measured couplings, HSE06's median error in size was 7% for nuclei other than transition-metal guests' own, which passed our check, and 39% for those, which missed it: d³ and d⁵ ions were too small, and the d⁷ and d⁸ ions of Co, Ni and Cu too large."], "members": [{"member": "In_Hf, S = 1/2", "note": "never the lowest charge", "HSE06": -14.4, "DD-PBE0": -14.4, "r²SCAN": -19.3, "PBEsol": -10.6}, {"member": "N_O, S = 1/2", "note": "on site 1 of O's 2 kinds (4 Hf at a mean 2.20 Å in the crystal); never the lowest charge", "HSE06": -25.5, "DD-PBE0": -25.3, "r²SCAN": -31.5, "PBEsol": -18.4}, {"member": "Ti_Hf, S = 1", "note": "the PAW file's error in its metal's a is large", "HSE06": 4.02, "DD-PBE0": 3.97, "r²SCAN": 1.61, "PBEsol": 4.71}, {"member": "Y_Hf, S = 1/2", "note": "never the lowest charge", "HSE06": -17.7, "DD-PBE0": -17.6, "r²SCAN": -23.1, "PBEsol": -13.0}], "agreement": {"margin": 1.0, "all methods": {"on_each_member's_sign": {"agree": 4, "disagree": 0}, "on_each_pair's_order": {"agree": 6, "disagree": 0}}, "DD-PBE0 against HSE06": {"on_each_member's_sign": {"agree": 4, "disagree": 0}, "on_each_pair's_order": {"agree": 6, "disagree": 0}, "mean_difference": 0.0625, "mean_absolute_difference_as_percent_of_the_mean_size": 0.6, "mean_absolute_difference_in_changes_between_members_as_percent_of_their_mean_size": 0.9}, "r²SCAN against HSE06": {"on_each_member's_sign": {"agree": 4, "disagree": 0}, "on_each_pair's_order": {"agree": 6, "disagree": 0}, "mean_difference": -4.68, "mean_absolute_difference_as_percent_of_the_mean_size": 30.4, "mean_absolute_difference_in_changes_between_members_as_percent_of_their_mean_size": 12.3}, "PBEsol against HSE06": {"on_each_member's_sign": {"agree": 4, "disagree": 0}, "on_each_pair's_order": {"agree": 6, "disagree": 0}, "mean_difference": 4.07, "mean_absolute_difference_as_percent_of_the_mean_size": 26.4, "mean_absolute_difference_in_changes_between_members_as_percent_of_their_mean_size": 21.9}}}]}